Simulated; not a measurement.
{"film": "amorphous InGaZnO₄ (cooled at 3 K/ps)", "defect": "a doubly ionised oxygen vacancy", "series": "Oxygen vacancies in whole cells of amorphous In–Ga–Zn oxides, from film to film", "method": "Plane-wave PAW DFT in our DFT code, at the one k-point (¼, ¼, ¼) and at the film's own fixed lattice. r²SCAN found the structures, with the middle of a smooth cutoff at 330 eV in the searches and then at 540 eV. HSE06, DD-PBE0 and HISS are single points at those structures, at 510 eV. DD-PBE0 has 1/ε∞ = 0.275 of exact exchange, by the film's calculated ε∞, and HISS is a double range-separated hybrid. An even number of electrons was relaxed without spin, and then tested for a lower magnetic state in r²SCAN, but not in the hybrids. \"HSE06, relaxed\" has each structure converged again in HSE06. The search alone was at the k-point (½, ½, ½). A site is named by the metals about its O in the perfect film. A vacancy's site is the O's place that is left over when all O are matched to those by the least movement. The vacancy was relaxed at every O, and again with each near O halfway into it. Further starts came from a learned potential, which relaxed nine hard shakes at every O, and annealed the 16 lowest sites for 16 ps at up to 900 K. The neutral vacancy was relaxed at every O and about the lowest ionised forms, with metals drawn together, but had no anneal of its own, which may raise the level. A neutral form counts only if it keeps its electrons, though one that gives them to the conduction band may lie lower. A minimum or a hop wasn't kept if its atoms that move over 0.5 Å (16 or more, for a neutral form) form a chain across the cell, and so join their own images. A glass can relax for good when it's disturbed. So at low or limiting minima the defect was undone and the film relaxed, and any gain of over 0.05 eV was added back there, and at each minimum that is nearer to that film than to the first. That test can miss a gain, so a low site may still owe some of its depth to one. It can also find a gain that a form hadn't taken, which puts that form too high. A vacancy's O was put back in its own place and in other holes, 24 of them for the lowest sites. Hops between those minima were then tried in rounds, the likeliest to carry the flow first, by nudged elastic bands, and each saddle was converged and relaxed down both sides. It gets the lesser of their gains, and lies no lower than either. A converged elastic band also joins its own ends, at its top, and a low one that failed to was run longer, with twice the images. A band can step over a narrow saddle or a gain, or pass through a minimum or a hop that spans the cell, and so may join its ends too low. A minimum's chain across the cell was counted from the first film. But once the search had ended, up to two refused minima of charge +2 were tested further, if they lay over 0.05 eV under the lowest and had no chain as counted from a film that had relaxed for good. Each was kept if it stayed that low after more tests for a gain, and also after allowing for its change against plain vacancies in a cell four times as large. A gain that those tests found was also added back at any kept minimum that is nearer to its film than to every earlier one. The long-range barrier is the top of the lowest way that was found from a site to its own periodic image, over the cell's lowest site, without the zero-point energy. The diffusivity D is that of one defect in equilibrium on the whole periodic network, as the mean of three axes. The search aims at the lowest way in any direction, so D is often that of one channel, which repeats from cell to cell. Rates are from harmonic transition-state theory with quantum modes and no thermal expansion, times Skodje and Truhlar's tunnelling factor for a parabolic barrier. A prefactor is one saddle's rate divided by exp(−barrier/kT), so it includes the zero-point energy, which the barrier leaves out. Every method's rate has r²SCAN's prefactor, in which any other mode within 15 cm⁻¹ of zero counts as 15. The modes are the whole cell's, at the search's settings. A site's share of the time includes its vibrations' free energy, and a rate from the lowest site counts only for that site's share. Only the sites and saddles that matter most were converged at 540 eV, and have their own hybrids and modes. The rest keep the search's energies, moved as those moved on average, though a hybrid can reorder them by a few tenths of an eV. A linear fit of ours, of the hybrids' energies to interatomic distances, then picked any further minima of charge +2 that a hybrid might put under the lowest, and up to three of those were converged too. One was passed over if it lay in another relaxed film, or if its own or a neighbour's undoing showed a gain in r²SCAN, or by that fit one of over half its depth in a hybrid. No value is the fit's. It also picked saddles to converge, where their assumed heights made a hybrid's way across seem too low or too high. A step's free energy is never taken as lower than that of either end. Where unconverged minima more than halved D in that way, the weightiest were converged too. A missed hop would make D too low, and a missed deeper site too high. A real film also has rarer and deeper sites than one cell, and other defects that trap, so fewer defects should move more slowly there. A formation energy has the Fermi level at the same method's conduction edge, with the atoms at rest, counts O from ½O₂ and H from ½H₂, and has Kumagai and Oba's correction for a charge's images, as the mean over the cell's converged structures at that charge. The level is the Fermi level at which the lowest forms that were found at the two charges tie, wherever they lie in the cell. It's counted from that edge, so one in the gap is negative. D is the vacancy's, as the net flow of O that it carries, and not a tracer's. D at the edge is for the Fermi level at the conduction edge, if the ionised vacancy freely becomes the cell's lowest neutral one, which is assumed not to move. That one's hops would raise it, and a lower neutral form would lower it. It leaves out the charge +1, and the change in vibrations between those two. In, Ga and Zn count as bonded to O within 2.65, 2.35 and 2.5 Å, and to H within 2.45, 2.2 and 2.25. A bond to O is broken or made if it passes that by 0.15 Å on both sides.", "film's_making": "The film is modelled by 8 cubic, periodic and stoichiometric cells of 168 atoms, with no surface and no hydrogen of their own. A learned potential cooled each from a melt, at 3 K/ps from 1,900 to 700 K, at no pressure. r²SCAN relaxed the cells to zero pressure, though a cube keeps a shear stress of about 1 GPa, and aged them: it put a vacancy (neutral, and +2) or a proton at each O, or a hydride beside each metal atom, relaxed, undid that and relaxed again, and kept any form that was over 0.04 eV lower with no O–O or metal–metal bond. A wider search can still find lower ones. A sputtered or ALD film isn't made so, and its structure may differ.", "known_errors": "An ionised vacancy's change fills much of so small a cell, so one cell's figures are rough. In six cells of different compositions, r²SCAN's search went on with more starts at every O, about 65% more hops and a longer anneal at 1,000 K. That found a lower way across in three, by 0.10 to 0.32 eV, and moved the barrier by 0.13 eV (root mean square; 9%) and D at 300 °C by 0.9 of a decade. In 12 cells the lowest site and the two weightiest saddles were converged again in a cell eight times as large, in r²SCAN at the lower cutoff and with no new search. The heights of 19 saddles moved by 0.27 eV (root mean square; 19% of the mean barrier), and by up to 0.8, while 5 didn't converge. None of those cells was of lowered density. A minimum that is nearer to several relaxed films than to the first takes the greatest of their gains, which may be too much. At the search's own sites every method takes r²SCAN's gain, which the lowest has in about a third of the cells. Some of a site's depth in a hybrid may be a gain of the film's that r²SCAN lacks. The remaining tests were of single hops in such films. At the full cutoff and with opposite finite differences, 12 hops' r²SCAN prefactors moved by 0.08 of a decade (root mean square; 20%), but the harmonic approximation itself wasn't tested. At the same structures, 31 r²SCAN barriers differed in VASP by 0.05 eV (root mean square; 6%). Against the RPA at the same structures, 36 barriers of defects with H were on average 12% lower in r²SCAN, and 7 to 8% in HSE06 and DD-PBE0, while HISS's scattered by 12%. For 24 of bare vacancies, the root mean square difference was 5% in HSE06 and DD-PBE0, 10% in r²SCAN and 14% in HISS.", "lab_check": "We found no measured barrier or rate that is known to be this defect's, so these values are unchecked. Models of films' anneals and transistors' drift that were built on like calculations have missed their tests against measurements.", "cell": {"name": "cell 5", "atoms": "In24 Ga24 Zn24 O96", "side_Å": 12.88, "film's_density_g/cm³": 5.88, "defects_per_cm³": "5e+20"}, "search": "727 relaxations and 675 tried hops gave 548 minima and 351 saddles that were kept. Of those, 7 sites and 6 tops were converged at 540 eV and kept, which in r²SCAN at 300 °C have 95% of the defect's time and 94% of the resistance. The main ones are given.", "lowest_sites": [{"site": "O 74 (In2Ga)", "film's_change": {"furthest_move": "O by 0.95 Å", "move_over_0.5_Å": "4 O, 2 In and 2 Ga", "bonds_broken": "3 In–O, 1 Ga–O and 1 Zn–O", "bonds_made": "4 In–O, 2 Ga–O and 1 Zn–O"}, "over_the_lowest_eV": {"r²SCAN": 0.0, "HSE06": 0.0, "DD-PBE0": 0.0, "HISS": 0.01, "HSE06, relaxed": 0.0}, "share_of_the_defect's_time_in_r²SCAN": {"100 °C": "89%", "400 °C": "62%"}}, {"site": "O 74 (In2Ga)", "film's_change": {"furthest_move": "O by 1.09 Å", "move_over_0.5_Å": "6 O, 2 In and 1 Ga", "bonds_broken": "4 In–O and 3 Zn–O", "bonds_made": "4 In–O, 1 Ga–O and 1 Zn–O"}, "over_the_lowest_eV": {"r²SCAN": 0.07, "HSE06": 0.09, "DD-PBE0": 0.1, "HISS": 0.13, "HSE06, relaxed": 0.08}, "share_of_the_defect's_time_in_r²SCAN": {"100 °C": "4%", "400 °C": "8%"}, "notes": ["Here or in a minimum beside it the film itself has relaxed for good, for which 0.17 eV, from the search, was added to every method's energy."]}, {"site": "O 80 (In2GaZn)", "film's_change": {"furthest_move": "O by 1.15 Å", "move_over_0.5_Å": "4 O and 1 In", "bonds_broken": "2 In–O and 4 Zn–O", "bonds_made": "4 In–O and 1 Zn–O"}, "over_the_lowest_eV": {"r²SCAN": 0.08, "HSE06": 0.06, "DD-PBE0": 0.06, "HISS": 0.0, "HSE06, relaxed": 0.06}, "share_of_the_defect's_time_in_r²SCAN": {"100 °C": "2%", "400 °C": "4%"}}], "lowest_way_across_in_r²SCAN": {"steps": 6, "sites": "O 150 (In3), O 94 (In2Zn2), O 80 (In2GaZn), O 74 (In2Ga), O 150 (In3)"}, "limiting_steps": [{"step": "O moves into the vacancy", "top": "a saddle", "sites": ["In2Ga", "In3"], "O_moves_Å": 1.47, "film's_change": {"furthest_move": "O by 2.66 Å", "move_over_0.5_Å": "6 O, 2 In, 1 Ga and 1 Zn", "bonds_broken": "5 In–O, 2 Ga–O and 3 Zn–O", "bonds_made": "4 In–O, 2 Ga–O and 3 Zn–O"}, "moving_O's_metals": "Ga at 2.11 Å (5 O), In at 2.11 Å (5 O), In at 2.12 Å (5 O)", "atoms_within_3.5_Å_of_the_moving_O_xyz": "O 0.00 0.00 0.00; Ga -0.52 -1.94 -0.64; In 2.04 -0.23 0.48; In -1.36 0.55 1.53; Ga 0.25 2.30 -0.56; O 1.46 -2.22 -0.21; O -0.92 1.82 -1.94; O 0.94 2.51 1.19; O -0.38 -1.71 -2.50; O -2.40 -1.89 -0.62; O -1.82 -1.32 2.20; O -2.91 1.35 0.18; In -0.62 0.20 -3.36; O -0.01 0.45 3.40", "imaginary_wavenumber_cm⁻¹": 97, "over_the_lowest_site_eV": {"r²SCAN": 1.63, "HSE06": 1.69, "DD-PBE0": 1.72, "HISS": 1.85, "HSE06, relaxed": 1.67}, "prefactor_from_r²SCAN's_lowest_site_THz": {"100 °C": 27.0, "200 °C": 27.0, "300 °C": 26.0, "400 °C": 26.0}, "share_of_the_network's_resistance_in_r²SCAN": {"100 °C": "71%", "400 °C": "52%"}, "sets_the_barrier_in": ["r²SCAN"]}, {"step": "O moves into the vacancy", "top": "a saddle", "sites": ["In2Ga", "In3"], "O_moves_Å": 2.23, "film's_change": {"furthest_move": "O by 2.23 Å", "move_over_0.5_Å": "8 O, 2 Ga, 3 In and 1 Zn", "bonds_broken": "5 In–O, 2 Ga–O and 3 Zn–O", "bonds_made": "3 In–O, 2 Ga–O and 2 Zn–O"}, "moving_O's_metals": "Ga at 1.95 Å (5 O), In at 2.14 Å (5 O), In at 2.41 Å (6 O)", "atoms_within_3.5_Å_of_the_moving_O_xyz": "O 0.00 0.00 0.00; Ga -0.94 -0.02 -1.71; In 1.88 0.83 -0.61; In 0.69 -2.24 -0.57; O -1.29 -1.91 -1.26; O 0.66 0.70 -2.45; O -2.19 1.37 -1.00; O 2.57 -1.14 -0.31; In -2.15 1.76 1.00; In -2.65 -1.61 0.32; O -1.33 -1.71 2.26; Zn 0.46 -1.95 2.69; O 1.89 2.89 -0.50", "imaginary_wavenumber_cm⁻¹": 87, "over_the_lowest_site_eV": {"r²SCAN": 1.67, "HSE06": 1.71, "DD-PBE0": 1.73, "HISS": 1.83, "HSE06, relaxed": 1.68}, "prefactor_from_r²SCAN's_lowest_site_THz": {"100 °C": 27.0, "200 °C": 29.0, "300 °C": 30.0, "400 °C": 30.0}, "share_of_the_network's_resistance_in_r²SCAN": {"100 °C": "23%", "400 °C": "32%"}}, {"step": "O moves into the vacancy", "top": "a saddle", "sites": ["In2Ga", "In3"], "O_moves_Å": 2.45, "film's_change": {"furthest_move": "O by 2.45 Å", "move_over_0.5_Å": "8 O, 2 Ga, 1 In and 1 Zn", "bonds_broken": "4 In–O, 3 Ga–O and 5 Zn–O", "bonds_made": "4 In–O, 2 Ga–O and 3 Zn–O"}, "moving_O's_metals": "Ga at 1.95 Å (5 O), In at 2.16 Å (5 O), In at 2.56 Å (6 O)", "atoms_within_3.5_Å_of_the_moving_O_xyz": "O 0.00 0.00 0.00; Ga -0.91 -0.07 -1.73; In 1.91 0.77 -0.67; In 0.78 -2.35 -0.64; O 0.69 0.59 -2.51; O -1.20 -2.00 -1.31; O -2.14 1.30 -1.02; In -1.90 1.69 1.05; O 2.59 -1.19 -0.39; In -2.55 -1.67 0.28; O -1.30 -1.82 2.25; Zn 0.50 -2.03 2.64; O -3.19 -0.02 1.38", "imaginary_wavenumber_cm⁻¹": 126, "over_the_lowest_site_eV": {"r²SCAN": 1.69, "HSE06": 1.79, "DD-PBE0": 1.82, "HISS": 2.0, "HSE06, relaxed": 1.76}, "prefactor_from_r²SCAN's_lowest_site_THz": {"100 °C": 7.3, "200 °C": 7.1, "300 °C": 7.0, "400 °C": 6.9}, "share_of_the_network's_resistance_in_r²SCAN": {"100 °C": "4%", "400 °C": "5%"}}, {"step": "O moves into the vacancy", "top": "a saddle", "sites": ["Ga2Zn", "In3"], "O_moves_Å": 1.84, "film's_change": {"furthest_move": "O by 1.84 Å", "move_over_0.5_Å": "2 O and 1 Zn", "bonds_broken": "2 In–O and 1 Ga–O", "bonds_made": "1 In–O and 1 Zn–O"}, "moving_O's_metals": "Ga at 1.85 Å (4 O), Ga at 1.98 Å (5 O), Ga at 2.03 Å (5 O)", "atoms_within_3.5_Å_of_the_moving_O_xyz": "O 0.00 0.00 0.00; Ga -0.99 -1.57 -0.01; Ga 0.79 1.69 0.67; Ga 1.63 -1.06 0.58; O 0.63 -2.38 -0.54; O 1.67 0.50 1.85; O 1.93 1.68 -0.87; Zn 0.78 1.33 -2.31; O -0.78 2.78 0.64; O -1.46 -2.56 1.51; O -2.67 -1.80 -0.75", "imaginary_wavenumber_cm⁻¹": 67, "over_the_lowest_site_eV": {"r²SCAN": 1.72, "HSE06": 1.59, "DD-PBE0": 1.58, "HISS": 1.52, "HSE06, relaxed": 1.57}, "prefactor_from_r²SCAN's_lowest_site_THz": {"100 °C": 0.59, "200 °C": 0.72, "300 °C": 0.81, "400 °C": 0.87}, "share_of_the_network's_resistance_in_r²SCAN": {"100 °C": "0%", "400 °C": "0%"}, "sets_the_barrier_in": ["HSE06", "DD-PBE0", "HISS", "HSE06, relaxed"]}], "long-range_barrier_eV": {"r²SCAN": 1.63, "HSE06": 1.59, "DD-PBE0": 1.58, "HISS": 1.52, "HSE06, relaxed": 1.57}, "its_range_across_methods": {"eV": 0.11, "percent_of_their_mean": 7}, "that_barrier_plus_the_lowest_site's_formation_energy_eV": {"r²SCAN": 3.59, "HSE06": 3.75, "DD-PBE0": 4.57, "HISS": 4.69, "HSE06, relaxed": 3.81}, "plainly_relaxed_vacancies_over_the_lowest_site_in_r²SCAN_eV": {"least": 0.07, "median": 1.76}, "level_(+2/0)_between_the_lowest_forms,_from_the_conduction_edge_eV": {"r²SCAN": 0.41, "HSE06": 0.21, "DD-PBE0": -0.16, "HISS": -0.02, "HSE06, relaxed": 0.17}, "diffusivity": {"100 °C": {"log10_of_D_in_cm²/s": {"r²SCAN": -22.8, "HSE06": -23.4, "DD-PBE0": -23.6, "HISS": -23.1, "HSE06, relaxed": -23.1}, "range_in_decades": 0.8, "log10_of_D_at_the_edge": {"r²SCAN": -22.8, "HSE06": -23.4, "DD-PBE0": -27.8, "HISS": -23.3, "HSE06, relaxed": -23.1}}, "200 °C": {"log10_of_D_in_cm²/s": {"r²SCAN": -18.1, "HSE06": -18.6, "DD-PBE0": -18.8, "HISS": -18.7, "HSE06, relaxed": -18.4}, "range_in_decades": 0.7, "log10_of_D_at_the_edge": {"r²SCAN": -18.1, "HSE06": -18.6, "DD-PBE0": -22.1, "HISS": -18.9, "HSE06, relaxed": -18.4}}, "300 °C": {"log10_of_D_in_cm²/s": {"r²SCAN": -15.1, "HSE06": -15.5, "DD-PBE0": -15.7, "HISS": -15.8, "HSE06, relaxed": -15.3}, "range_in_decades": 0.8, "log10_of_D_at_the_edge": {"r²SCAN": -15.1, "HSE06": -15.5, "HSE06, relaxed": -15.3}}, "400 °C": {"log10_of_D_in_cm²/s": {"r²SCAN": -13.0, "HSE06": -13.4, "DD-PBE0": -13.5, "HISS": -13.8, "HSE06, relaxed": -13.2}, "range_in_decades": 0.8, "log10_of_D_at_the_edge": {"r²SCAN": -13.0, "HSE06": -13.4, "DD-PBE0": -15.7, "HISS": -13.9, "HSE06, relaxed": -13.2}}}, "Arrhenius_fit_of_D": {"activation_energy_eV": {"r²SCAN": 1.62, "HSE06": 1.67, "DD-PBE0": 1.67, "HISS": 1.54, "HSE06, relaxed": 1.65}, "log10_of_D0_in_cm²/s": {"r²SCAN": -0.8, "HSE06": -0.9, "DD-PBE0": -1.0, "HISS": -2.3, "HSE06, relaxed": -0.9}}, "notes": ["The defect was undone at 24 minima of charge +2, and gains of up to 0.24 eV were added back at 14 of all 548.", "In r²SCAN the level rests on a shallow neutral vacancy, whose electrons the band would probably take in a larger cell."], "run_times": ["rough r²SCAN relaxations of a search, in our DFT code, 87 runs (168 atoms): 58 to 769 s each on 4 vCPUs (AMD EPYC, Intel Xeon).", "rough r²SCAN searches for saddles, from guesses or nudged elastic bands, with their descents, in our DFT code, 255 runs (167 atoms): 99 to 6,232 s each on 4 vCPUs (AMD EPYC, Intel Xeon).", "r²SCAN relaxation and single point, in our DFT code, 7 runs (167 atoms): 149 to 235 s each on 8 vCPUs (AMD EPYC).", "single points in HSE06, DD-PBE0, HISS, with the search for lower states, in our DFT code, 13 runs (167 atoms): 38 to 66 s each on one H100.", "HSE06 relaxation and single point, in our DFT code, 7 runs (167 atoms): 22 to 29 s each on one H100.", "the whole cell's rough r²SCAN force constants, by finite differences, in our DFT code, 11 runs (167 atoms): 6,131 to 23,791 s each on 4 vCPUs (AMD EPYC, Intel Xeon).", "the whole cell's rough r²SCAN force constants, by finite differences, in our DFT code, 2 runs (167 atoms): 129 to 138 s each on one H100.", "r²SCAN saddle search and single point, in our DFT code, 6 runs (167 atoms): 192 to 283 s each on 8 vCPUs (AMD EPYC).", "HSE06 saddle search and single point, in our DFT code, 6 runs (167 atoms): 29 to 43 s each on one H100.", "the molecule O₂ in each method, in our DFT code (2 atoms): 256 s on 8 vCPUs (AMD EPYC)."]}